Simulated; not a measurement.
{"series": "incorporation of an adatom, as the dopant changes (its sublattice: cation sites; crystal: AlAs; face: (110); cover: none)", "what_changes": "the dopant", "about": "These values are gathered from the members' own records, and the series may have further members that aren't given here. A pair of members is compared in the methods that have both. The methods disagree on it if two put it in opposite orders, each by more than any stated margin, and it's otherwise too close to tell if one is within that margin. Signs are counted likewise. A percentage is null where the mean size is within the margin. Agreement between methods doesn't show that they're right.", "quantities": [{"quantity": "the incorporation energy, in eV", "methods_and_checks": ["Plane-wave PAW DFT on slabs in VASP 6.6.1, with no zero-point terms. A learned potential proposed the structures, r²SCAN+rVV10 converged them, and any other method is a single point on those. This sort of energy hasn't been checked against measurements. These checks, and any counts of repeated searches, are from calculations in our DFT code, another code. On our DFT code's structures for 81 cases, VASP's barriers and energies differed from that code's by a mean 0.016 eV in r²SCAN+rVV10 (1.4% of their mean size), by 0.009 eV or less in HSE06-D3(BJ) and RPBE (under 1%), and by 0.031 eV in rev-vdW-DF2 (3%). In the 38 quickest of 64 cases that were repeated whole, r²SCAN+rVV10's values differed by a median 0.013 eV (1%). But three of those searches ended with another path or site, and had values up to fourfold, or 1.5 eV, apart. RPBE has no dispersion term, so can put a state that dispersion binds, as it does a large adsorbed molecule, far too high. The methods' agreement is therefore also counted without it."], "members": [{"member": "Be", "r²SCAN+rVV10": -0.91, "HSE06-D3(BJ)": -0.95, "rev-vdW-DF2": -0.93, "RPBE": -0.94}, {"member": "Sn", "r²SCAN+rVV10": 0.4, "HSE06-D3(BJ)": 0.29, "rev-vdW-DF2": 0.3, "RPBE": 0.32}, {"member": "Zn", "r²SCAN+rVV10": 0.14, "HSE06-D3(BJ)": 0.11, "rev-vdW-DF2": 0.22, "RPBE": 0.22}], "agreement": {"margin": 0.03, "all methods but RPBE": {"on_each_member's_sign": {"agree": 3, "disagree": 0}, "on_each_pair's_order": {"agree": 3, "disagree": 0}}, "all methods": {"on_each_member's_sign": {"agree": 3, "disagree": 0}, "on_each_pair's_order": {"agree": 3, "disagree": 0}}, "HSE06-D3(BJ) against r²SCAN+rVV10": {"on_each_member's_sign": {"agree": 3, "disagree": 0}, "on_each_pair's_order": {"agree": 3, "disagree": 0}, "mean_difference": -0.06, "mean_absolute_difference_as_percent_of_the_mean_size": 12.4, "mean_absolute_difference_in_changes_between_members_as_percent_of_their_mean_size": 6.1}, "rev-vdW-DF2 against r²SCAN+rVV10": {"on_each_member's_sign": {"agree": 3, "disagree": 0}, "on_each_pair's_order": {"agree": 3, "disagree": 0}, "mean_difference": -0.0133, "mean_absolute_difference_as_percent_of_the_mean_size": 13.8, "mean_absolute_difference_in_changes_between_members_as_percent_of_their_mean_size": 13.7}, "RPBE against r²SCAN+rVV10": {"on_each_member's_sign": {"agree": 3, "disagree": 0}, "on_each_pair's_order": {"agree": 3, "disagree": 0}, "mean_difference": -0.01, "mean_absolute_difference_as_percent_of_the_mean_size": 13.1, "mean_absolute_difference_in_changes_between_members_as_percent_of_their_mean_size": 12.2}}}]}